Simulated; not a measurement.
{"property": "local vibrational modes of a defect", "host": "bixbyite In₂O₃", "formula": "In2O3", "defect": "Mg on a site of In paired with N on a site of O", "symbol": "Mg_In–N_O", "charge": "+1", "space_group_of_the_host": "Ia-3", "series": ["Local modes of N on a site of O paired with another defect, in bixbyite In₂O₃", "Local modes of Mg_In–N_O in bixbyite In₂O₃, by charge", "Local modes of Mg_In–N_O(+1) across hosts"], "method": "Every value is calculated by DFT, and not measured, in the plane-wave PAW program VASP 6.6.1, and is in the meta-GGA r²SCAN unless it's under another method's name. The cell has 80 sites, on the lattice of r²SCAN in our DFT code, with one mean-value k-point, a cutoff of 500 eV and the PAW files In_d, Mg, N_GW_new and O_GW_new. Its charge has a uniform background, and its forces no correction for that. Each run began with a rough one in PBEsol, from neutral atoms, whose mismatch in charge can set off a BRMIX warning there. The form and spin that it starts from were the lowest at this charge in HSE06, in a search of many sites, shapes and spins in our DFT code, on an earlier build, in which this charge is stable for some Fermi levels. That leaves out states whose carrier spreads into the host's bands. Such a search misses a lower form in about 4% of cases. r²SCAN relaxed that start, and moved each light atom (N#2 and Mg#1) by ±0.02 Å along three axes. The other force constants began as the perfect supercell's in r²SCAN, with guessed springs for new bonds. Those that a local mode needs were then calculated, by further moves along it, until at least 95% of it lay along calculated moves. That analysis is by our own code. To compare methods, the screened hybrid HSE06 and the GGAs PBEsol and RPBE were each set to relax the defect in that cell, and to move it there along the highest of those modes, up to three (only the highest of a degenerate set), allowing for a small change in their shape. All keep that one lattice. Each method's own would change its values. There is no dispersion term, spin–orbit coupling, temperature or zero-point expansion of the lattice.", "lab_check": "For modes of heavier atoms, r²SCAN passed a check against 45 measured lines in semiconductors, with none in an oxide. It found no mode for one. Its harmonic values of the rest were 2.0% off on average and 9% at worst, and its changes between defects in one host were 8% off, with the right sign in 269 of the 270 that were over 3%. HSE06 was about 2% off, and PBEsol and RPBE 3 to 4% too low. Over both H and heavier atoms, 45 isotope shifts were 4.6% off. Most of the measured lines were read in abstracts, reviews and tables, and no mode in a gap of the host's bands was among them.", "known_error": "In 95 defects in oxides, nitrides and other crystals with wide gaps, a cell of about twice this size changed local modes by 0.5% on average and 2.6% at most, but for one that relaxed otherwise. A 2×2×2 k-mesh changed those of about 120 defects by 0.2% on average and 3% at most. Harder PAW files at 950 eV changed 115 defects' modes by 0.5% on average and 7% at most. Moving every atom changed three defects' by at most 0.2%. A mode near a band's edge can count as local in one cell and not in another, and one can be missed if it's weakly localised, above all in a gap, or if it lies mostly on a displaced neighbour. Under 1,000 cm⁻¹ HSE06's values, which come from its forces, are now and then rough. ", "definitions": "A local mode here lies outside the perfect crystal's phonon bands (over 1% above their top, or in a gap and 2.5% clear of them), and has at least 30% of its kinetic energy on the light atoms and their neighbours. The defect's other atoms may have modes of their own, which are given apart, and only where they were calculated and lie over 2% above the bands. The point group is that of the atoms within about 3 Å of the defect, to 0.05 Å. Modes that it makes degenerate are given as one, at their mean, since the cell's shape and its k-points can split them, and can lower the point group too. Wavenumbers are harmonic unless they're called anharmonic, and are for each element's commonest isotope. Whether a mode shows in infrared absorption or Raman scattering isn't calculated. A light atom's force constants and own wavenumbers are with every other atom held, along its three principal axes, and aren't lines of a spectrum. Its quartiles are those of the wavenumbers among which its kinetic energy along that axis is shared once all atoms move. Inside the host's bands these are rough, since they rest mostly on the perfect crystal's force constants, and are no sharp lines. A small v is a vacancy.", "notes": ["The perfect host's force constants were calculated with the PAW file In_d_GW in place of In_d."], "structure_in_r²SCAN": {"shape": "One Mg lies on a 6-fold site of In, with 5 O at 2.01 to 2.11 Å and 1 N at 2.29 Å. One N lies 0.75 Å from a 4-fold site of O, with 1 O at 1.38 Å, 1 Mg at 2.29 Å and 2 In at 2.29 to 2.31 Å. Those two atoms are 2.29 Å apart. Of the host's other atoms, these have drawn apart: In–O from 2.23 to 3.22 Å.", "point_group": "C1", "atoms_Å": {"Mg#1": "0.000 0.000 0.000", "N#2": "2.142 0.550 -0.599", "O#3": "2.035 -0.378 0.420", "O#4": "-0.802 -1.409 1.196", "O#5": "-0.794 1.420 -1.206", "O#6": "-0.457 -1.318 -1.565", "O#7": "-0.462 1.333 1.551", "In#8": "3.184 -0.066 -2.547", "In#9": "3.217 2.570 -0.270", "In#10": "-1.874 0.017 2.532"}, "largest_force_left_eV/Å": 0.005}, "electrons_in_r²SCAN": {"net_spin_μB": 1, "moments_in_the_atoms'_spheres_μB": {"N#2": 0.52, "O#3": 0.2}, "least_gap_within_one_spin_at_the_k_point_eV": 1.34, "energies_of_other_net_spins_above_it_unrelaxed_eV": {"3 μB": 1.79}}, "top_of_the_host's_phonon_bands_in_r²SCAN": "628 cm⁻¹, from the force constants of a perfect cell of 160 sites. Those lack the long-range field of the longest longitudinal optical waves, which may lie higher, or in a gap. Without that field a gap among the optical bands can also close, and a mode in it then isn't listed.", "local_modes": [{"r²SCAN_wavenumber_cm⁻¹": 1009, "degeneracy": 1, "lies": "61% above the host's phonon bands", "motion": "It mainly stretches O#3–N#2.", "shares_of_its_kinetic_energy": {"N#2": 0.56, "O#3": 0.44}, "moves_for_a_longest_of_1": {"N#2": "0.13 0.67 -0.73", "O#3": "-0.03 -0.56 0.61"}, "changes_of_bonds_with_those_moves": {"N#2–O#3": 1.83, "Mg#1–N#2": 0.5, "N#2–In#8": -0.51, "N#2–In#9": -0.55, "Mg#1–O#3": 0.23}, "direction_of_N#2's_move": "8° from a ⟨110⟩ direction", "isotopes_in_r²SCAN": [{"change": "¹⁵N in place of ¹⁴N at N#2", "wavenumber_cm⁻¹": 990, "shift_cm⁻¹": -18.8}, {"change": "¹⁸O in place of ¹⁶O at O#3", "wavenumber_cm⁻¹": 984, "shift_cm⁻¹": -24.8}], "by_method_cm⁻¹": {"r²SCAN": 1009, "HSE06": 1109, "PBEsol": 1028, "RPBE": 993}, "methods'_range_as_%_of_their_mean": 11.2}, {"r²SCAN_wavenumber_cm⁻¹": 269, "degeneracy": 1, "lies": "in the gap between the host's phonon bands, from 259 to 290 cm⁻¹, but so near them that the longest longitudinal optical waves, which the cell lacks, may reach it", "shares_of_its_kinetic_energy": {"O#3": 0.19, "Mg#1": 0.15, "In#10": 0.07, "O#4": 0.07, "In#8": 0.04}, "moves_for_a_longest_of_1": {"Mg#1": "-0.70 -0.09 0.14", "N#2": "-0.19 -0.12 0.23", "O#3": "-0.97 -0.06 0.25", "O#4": "-0.54 -0.14 0.26", "O#5": "-0.17 0.05 -0.08", "O#6": "0.04 0.04 0.16", "O#7": "0.05 -0.04 -0.09", "In#8": "0.09 -0.07 -0.12", "In#9": "0.05 0.08 0.01", "In#10": "0.16 -0.01 -0.16"}, "changes_of_bonds_with_those_moves": {"Mg#1–N#2": 0.45, "N#2–In#8": 0.41, "N#2–In#9": 0.25, "Mg#1–O#6": -0.26, "Mg#1–O#7": -0.3, "Mg#1–O#3": -0.24}, "isotopes_in_r²SCAN": [{"change": "²⁶Mg in place of ²⁴Mg at Mg#1", "wavenumber_cm⁻¹": 267, "shift_cm⁻¹": -1.6}, {"change": "¹⁸O in place of ¹⁶O at O#3", "no_value": "It then mixes with other modes, or no longer counts as local."}], "by_method_cm⁻¹": {"r²SCAN": 269, "HSE06": 270, "PBEsol": 261, "RPBE": 265}, "methods'_range_as_%_of_their_mean": 3.2}], "light_atoms_in_r²SCAN": [{"atom": "N#2", "neighbours_Å": {"O#3": 1.383, "Mg#1": 2.291, "In#8": 2.294, "In#9": 2.312}, "principal_axes": [{"axis": "-0.16 -0.67 0.73", "force_constant_eV/Å²": 30.5, "own_wavenumber_cm⁻¹": 769, "quartiles_cm⁻¹": [210, 1010, 1010]}, {"axis": "0.09 0.72 0.69", "force_constant_eV/Å²": 9.13, "own_wavenumber_cm⁻¹": 421, "quartiles_cm⁻¹": [360, 450, 470]}, {"axis": "0.98 -0.18 0.05", "force_constant_eV/Å²": 7.07, "own_wavenumber_cm⁻¹": 371, "quartiles_cm⁻¹": [320, 370, 410]}]}, {"atom": "Mg#1", "neighbours_Å": {"O#4": 2.014, "O#5": 2.025, "O#6": 2.097, "O#7": 2.097, "O#3": 2.112, "N#2": 2.291}, "principal_axes": [{"axis": "0.02 -0.74 0.67", "force_constant_eV/Å²": 12.6, "own_wavenumber_cm⁻¹": 378, "quartiles_cm⁻¹": [280, 350, 480]}, {"axis": "-1.00 -0.03 0.01", "force_constant_eV/Å²": 10.5, "own_wavenumber_cm⁻¹": 345, "quartiles_cm⁻¹": [270, 340, 400]}, {"axis": "-0.01 0.67 0.75", "force_constant_eV/Å²": 7.73, "own_wavenumber_cm⁻¹": 296, "quartiles_cm⁻¹": [250, 290, 310]}]}], "bonds_by_method_Å": {"N#2–O#3": {"r²SCAN": 1.383, "HSE06": 1.358, "PBEsol": 1.369, "RPBE": 1.387}, "mean from Mg#1 to O#4 and O#5": {"r²SCAN": 2.02, "HSE06": 2.022, "PBEsol": 2.024, "RPBE": 2.022}}, "host_crystal": {"primitive_cell_Å": ["5.0785 5.0785 5.0785", "5.0785 -5.0785 -5.0785", "-5.0785 5.0785 -5.0785"], "supercell_matrices": {"80 sites": [[1, 0, 1], [0, 1, 1], [-1, -1, 0]]}}, "run_times": ["r²SCAN relaxation, force constants and local modes, in VASP, in the small cell (80 atoms): 5,485 s on 32 vCPUs (AMD EPYC).", "HSE06 relaxation and displacements, in VASP, in the small cell (80 atoms): 6,066 s on 32 vCPUs (AMD EPYC).", "PBEsol relaxation and displacements, in VASP, in the small cell (80 atoms): 862 s on 16 vCPUs (AMD EPYC).", "RPBE relaxation and displacements, in VASP, in the small cell (80 atoms): 906 s on 16 vCPUs (Intel Xeon).", "r²SCAN single point at another spin, in VASP, in the small cell (80 atoms): 220 s on 16 vCPUs (AMD EPYC)."]}